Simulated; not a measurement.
{"series": "Thermal ALD from Ru(chd)(CO)3 and H2", "what_changes": "the film or its face", "about": "These values are gathered from the members' own records, and the series may have further members that aren't given here. A pair of members is compared in the methods that have both. The methods disagree on it if two put it in opposite orders, each by more than any stated margin, and it's otherwise too close to tell if one is within that margin. Signs are counted likewise. A percentage is null where the mean size is within the margin. Agreement between methods doesn't show that they're right.", "quantities": [{"quantity": "the lowest temperature at which the film grows, limited or not, in K", "methods_and_checks": ["Our own mean-field simulations of thermal ALD on one face of the film, every 25 °C from 50 to 650 °C, with rate constants from plane-wave DFT: rev-vdW-DF2's structures and vibrations, and each functional's single points. Doses are 10 Pa of the precursor for 2 s and 100 Pa of each co-reactant for 10 s. optB88-vdW is close kin to rev-vdW-DF2, and RPBE has no dispersion, which can give a molecule a false barrier to landing. The model has only the film's own surface and buries free carbon only where a quantity says so, so it can miss the decomposition that ends a real window. It assumes that by-products never return, so that an uphill cycle can run, that a dose of Si or B limits itself, and that just one layer of a compound film can react in a cycle, and mixes freely. It also assumes that H and a co-reactant's own species don't crowd the precursor's, though in DFT's layers they do. Many windows rest on that, so a note gives rev-vdW-DF2's value with shared crowding where it differs. Each cycle has its own list of steps, whose choice can change a carbon-bearing precursor's growth hundreds of times, and decide whether there is any. A full layer can jam, since a step's products need their whole size in it, which can give a false lack of growth. Growth can be very sensitive to those sizes: making one residue 7% smaller cut one cycle's a hundredfold, and giving fragments that differ only in H their own sizes, in place of one, moved some onsets by over 200 K, in several functionals alike. Growth counts as the film's where it's near its composition, the precursor doesn't go on depositing with its residues, and no one foreign solid stays favoured, with over one atom a nm² of its foreign elements on the face, through all the doses (in unlimited growth, the precursor's) of the last cycle, or of most of the last ones where they swing. One usually is after some dose, so a real film may be impure. Growth doesn't count as self-limited where a longer dose of the precursor, or of a co-reactant with Al or Zn, was found to raise the deposit steeply, to several layers. All four functionals put every checked deposition from a halide, a carbonyl or RuO4 too far uphill, by about half of its enthalpy's mean size, so a lack of growth, or etching, may be false even where they agree. This model missed our pass mark against published processes (70% of each outcome right, and temperatures within 50 K, better than guessing their median and 75% in order). So did an earlier version, whose cases guided its changes. It ran at its own doses, on flat faces, and is fitted to no case, but wasn't built blind to any. Growth counted, self-limited or not, at any temperature that the paper tried, unless one foreign solid stayed favoured. The figures are rev-vdW-DF2's. Its new cases are too few for a pass. Of 6 processes that grew the metal, it grew it in 3, but all of those are just old cases with one more dose. In 6 that grew an oxide or a nitride, it grew no metal, but nothing else either. For 7 precursors, its temperatures of decomposition were a mean 219 K from the published ones (42% of the absolute temperature; +162 K with its sign), or 120 K (23%; +40 K) if their carbon can become graphite, against 85 K for guessing their median. Many of the published ones are only upper bounds, and one is disputed. On the old cases, which are no test of the changes, it grew the metal in 19 of the 24 that did (RPBE in 4, and rev-vdW-DF2 in 2 if every adsorbate crowds every other), and wrongly in 3 of the 11 that didn't. It was off by 78 K (16%; +58 K) in 18 lowest reported temperatures of growth, against 47 K for guessing, and by 267 K (50%; +255 K) in 8 of decomposition, or 126 K (24%; +37 K) with graphite, against 86 K. Temperatures outside 50 to 650 °C count as those ends, and without graphite 9 of the 15 precursors didn't decompose below 650 °C. Most of the processes that grew the metal burn the ligands of Ru, Rh or Ir, and none confirms the model's growth from a chloride, or of a silicide or an aluminide. The model also missed our pass mark on published processes for Co, Cu, Ni, Pt, W and four nitrides, with no silicide or aluminide among them. They were listed beforehand, but the model was then changed after runs on closely related cycles, and a few weren't calculated. In rev-vdW-DF2 it grew the metal in 13 of 15 that did (7 if every adsorbate crowds every other, and 4 in RPBE), though two of those were only a Cu precursor's own decomposition. The count stayed at 13 until more of nitrogen's steps were added, which made it 14, but that came after these results had been seen, so the gain is no test. It grew the metal in just 2 of 12 more that had been set aside as poorer tests. It grew a conducting nitride in 2 of 10 that did, and only from 450 °C. Of 28 that gave an oxide, another nitride or nothing, it wrongly grew the conductor in 11 (4 with that crowding), and nothing in 14. With O₂ or O₃ as the only co-reactant, all 12 processes of Co, Cu, Ni and W really gave oxides, but it gave the metal in 7. It was off by a mean 122 K (23% of the absolute temperature; +89 K with its sign) in 11 lowest reported temperatures of growth, most of all on the nitrides, against 79 K for guessing their median. In 11 temperatures of decomposition, many only bounds and none on Cu or Ni, it was off by 264 K (51%; +264 K), or 135 K (26%; +84 K) with graphite, against 66 K. Those figures count as 650 °C the 2 that didn't grow below that, and the 7 that didn't decompose (1 with graphite)."], "members": [{"member": "Ru(0001)", "note": "None up to 923 K in rev-vdW-DF2 and r²SCAN+rVV10. How much of it would form wasn't calculated. The precursor's carbon has no sink in the model's main runs, so any that stays shuts the face, and limits the growth by assumption. A lack of deposition by the precursor alone, or a window's upper end, is therefore no sign that it's stable. In the other limit, if its carbon can also become graphite with no barrier, which may be too easy, the precursor alone first goes on depositing at 100 °C in rev-vdW-DF2. Only bare C atoms and chains become graphite, so any other fragments can jam the face, and delay that by over 100 K.", "optB88-vdW": 348.0}, {"member": "Ru(10-11)", "note": "None up to 923 K in rev-vdW-DF2 and r²SCAN+rVV10. Perhaps lower in RPBE. How much of it would form wasn't calculated. As the precursor lands, a ligand already lets go of much of its hold on the metal, so its binding includes that, and its first barriers aren't those of the whole molecule. Whether a search finds such a form is partly chance, and can make similar precursors' binding differ by over 2 eV. The precursor's carbon has no sink in the model's main runs, so any that stays shuts the face, and limits the growth by assumption. A lack of deposition by the precursor alone, or a window's upper end, is therefore no sign that it's stable. In the other limit, if its carbon can also become graphite with no barrier, which may be too easy, the precursor alone first goes on depositing at 75 °C in rev-vdW-DF2. Only bare C atoms and chains become graphite, so any other fragments can jam the face, and delay that by over 100 K. Growth counts as self-limited at 250 to 275 and 375 to 650 °C in RPBE, though it's unlimited at a lower temperature. Only thresholds tell the two apart, so it may still rise in step with the dose. ", "optB88-vdW": 348.0}, {"member": "Ru(10-15)", "note": "None up to 923 K in rev-vdW-DF2, r²SCAN+rVV10 and optB88-vdW. How much of it would form wasn't calculated. In the model all sites are alike, and each fragment and top has the best place that was found, so on this face every site can act as the step's edge, and the terraces have no paths of their own. As the precursor lands, a ligand already lets go of much of its hold on the metal, so its binding includes that, and its first barriers aren't those of the whole molecule. Whether a search finds such a form is partly chance, and can make similar precursors' binding differ by over 2 eV. The precursor's carbon has no sink in the model's main runs, so any that stays shuts the face, and limits the growth by assumption. A lack of deposition by the precursor alone, or a window's upper end, is therefore no sign that it's stable. In the other limit, if its carbon can also become graphite with no barrier, which may be too easy, the precursor alone first goes on depositing at 50 °C in rev-vdW-DF2. Only bare C atoms and chains become graphite, so any other fragments can jam the face, and delay that by over 100 K. "}]}, {"quantity": "the lowest temperature at which the precursor by itself goes on depositing its metal, or a carbide, nitride, oxide or phosphide of it, in K", "methods_and_checks": ["Our own mean-field simulations of thermal ALD on one face of the film, every 25 °C from 50 to 650 °C, with rate constants from plane-wave DFT: rev-vdW-DF2's structures and vibrations, and each functional's single points. Doses are 10 Pa of the precursor for 2 s and 100 Pa of each co-reactant for 10 s. optB88-vdW is close kin to rev-vdW-DF2, and RPBE has no dispersion, which can give a molecule a false barrier to landing. The model has only the film's own surface and buries free carbon only where a quantity says so, so it can miss the decomposition that ends a real window. It assumes that by-products never return, so that an uphill cycle can run, that a dose of Si or B limits itself, and that just one layer of a compound film can react in a cycle, and mixes freely. It also assumes that H and a co-reactant's own species don't crowd the precursor's, though in DFT's layers they do. Many windows rest on that, so a note gives rev-vdW-DF2's value with shared crowding where it differs. Each cycle has its own list of steps, whose choice can change a carbon-bearing precursor's growth hundreds of times, and decide whether there is any. A full layer can jam, since a step's products need their whole size in it, which can give a false lack of growth. Growth can be very sensitive to those sizes: making one residue 7% smaller cut one cycle's a hundredfold, and giving fragments that differ only in H their own sizes, in place of one, moved some onsets by over 200 K, in several functionals alike. Growth counts as the film's where it's near its composition, the precursor doesn't go on depositing with its residues, and no one foreign solid stays favoured, with over one atom a nm² of its foreign elements on the face, through all the doses (in unlimited growth, the precursor's) of the last cycle, or of most of the last ones where they swing. One usually is after some dose, so a real film may be impure. Growth doesn't count as self-limited where a longer dose of the precursor, or of a co-reactant with Al or Zn, was found to raise the deposit steeply, to several layers. All four functionals put every checked deposition from a halide, a carbonyl or RuO4 too far uphill, by about half of its enthalpy's mean size, so a lack of growth, or etching, may be false even where they agree. This model missed our pass mark against published processes (70% of each outcome right, and temperatures within 50 K, better than guessing their median and 75% in order). So did an earlier version, whose cases guided its changes. It ran at its own doses, on flat faces, and is fitted to no case, but wasn't built blind to any. Growth counted, self-limited or not, at any temperature that the paper tried, unless one foreign solid stayed favoured. The figures are rev-vdW-DF2's. Its new cases are too few for a pass. Of 6 processes that grew the metal, it grew it in 3, but all of those are just old cases with one more dose. In 6 that grew an oxide or a nitride, it grew no metal, but nothing else either. For 7 precursors, its temperatures of decomposition were a mean 219 K from the published ones (42% of the absolute temperature; +162 K with its sign), or 120 K (23%; +40 K) if their carbon can become graphite, against 85 K for guessing their median. Many of the published ones are only upper bounds, and one is disputed. On the old cases, which are no test of the changes, it grew the metal in 19 of the 24 that did (RPBE in 4, and rev-vdW-DF2 in 2 if every adsorbate crowds every other), and wrongly in 3 of the 11 that didn't. It was off by 78 K (16%; +58 K) in 18 lowest reported temperatures of growth, against 47 K for guessing, and by 267 K (50%; +255 K) in 8 of decomposition, or 126 K (24%; +37 K) with graphite, against 86 K. Temperatures outside 50 to 650 °C count as those ends, and without graphite 9 of the 15 precursors didn't decompose below 650 °C. Most of the processes that grew the metal burn the ligands of Ru, Rh or Ir, and none confirms the model's growth from a chloride, or of a silicide or an aluminide. The model also missed our pass mark on published processes for Co, Cu, Ni, Pt, W and four nitrides, with no silicide or aluminide among them. They were listed beforehand, but the model was then changed after runs on closely related cycles, and a few weren't calculated. In rev-vdW-DF2 it grew the metal in 13 of 15 that did (7 if every adsorbate crowds every other, and 4 in RPBE), though two of those were only a Cu precursor's own decomposition. The count stayed at 13 until more of nitrogen's steps were added, which made it 14, but that came after these results had been seen, so the gain is no test. It grew the metal in just 2 of 12 more that had been set aside as poorer tests. It grew a conducting nitride in 2 of 10 that did, and only from 450 °C. Of 28 that gave an oxide, another nitride or nothing, it wrongly grew the conductor in 11 (4 with that crowding), and nothing in 14. With O₂ or O₃ as the only co-reactant, all 12 processes of Co, Cu, Ni and W really gave oxides, but it gave the metal in 7. It was off by a mean 122 K (23% of the absolute temperature; +89 K with its sign) in 11 lowest reported temperatures of growth, most of all on the nitrides, against 79 K for guessing their median. In 11 temperatures of decomposition, many only bounds and none on Cu or Ni, it was off by 264 K (51%; +264 K), or 135 K (26%; +84 K) with graphite, against 66 K. Those figures count as 650 °C the 2 that didn't grow below that, and the 7 that didn't decompose (1 with graphite)."], "members": [{"member": "Ru(0001)", "note": "The precursor's carbon has no sink in the model's main runs, so any that stays shuts the face, and limits the growth by assumption. A lack of deposition by the precursor alone, or a window's upper end, is therefore no sign that it's stable. In the other limit, if its carbon can also become graphite with no barrier, which may be too easy, the precursor alone first goes on depositing at 100 °C in rev-vdW-DF2. Only bare C atoms and chains become graphite, so any other fragments can jam the face, and delay that by over 100 K.", "optB88-vdW": 348.0}, {"member": "Ru(10-11)", "note": "Perhaps lower in RPBE. As the precursor lands, a ligand already lets go of much of its hold on the metal, so its binding includes that, and its first barriers aren't those of the whole molecule. Whether a search finds such a form is partly chance, and can make similar precursors' binding differ by over 2 eV. The precursor's carbon has no sink in the model's main runs, so any that stays shuts the face, and limits the growth by assumption. A lack of deposition by the precursor alone, or a window's upper end, is therefore no sign that it's stable. In the other limit, if its carbon can also become graphite with no barrier, which may be too easy, the precursor alone first goes on depositing at 75 °C in rev-vdW-DF2. Only bare C atoms and chains become graphite, so any other fragments can jam the face, and delay that by over 100 K.", "rev-vdW-DF2": 348.0, "optB88-vdW": 348.0}, {"member": "Ru(10-15)", "note": "Perhaps lower in rev-vdW-DF2, optB88-vdW and RPBE. In the model all sites are alike, and each fragment and top has the best place that was found, so on this face every site can act as the step's edge, and the terraces have no paths of their own. As the precursor lands, a ligand already lets go of much of its hold on the metal, so its binding includes that, and its first barriers aren't those of the whole molecule. Whether a search finds such a form is partly chance, and can make similar precursors' binding differ by over 2 eV. The precursor's carbon has no sink in the model's main runs, so any that stays shuts the face, and limits the growth by assumption. A lack of deposition by the precursor alone, or a window's upper end, is therefore no sign that it's stable. In the other limit, if its carbon can also become graphite with no barrier, which may be too easy, the precursor alone first goes on depositing at 50 °C in rev-vdW-DF2. Only bare C atoms and chains become graphite, so any other fragments can jam the face, and delay that by over 100 K.", "r²SCAN+rVV10": 348.0}]}, {"quantity": "the lowest temperature at which one dose of the precursor by itself leaves a C atom a nm² in broken ligands, in K", "methods_and_checks": ["Our own mean-field simulations of thermal ALD on one face of the film, every 25 °C from 50 to 650 °C, with rate constants from plane-wave DFT: rev-vdW-DF2's structures and vibrations, and each functional's single points. Doses are 10 Pa of the precursor for 2 s and 100 Pa of each co-reactant for 10 s. optB88-vdW is close kin to rev-vdW-DF2, and RPBE has no dispersion, which can give a molecule a false barrier to landing. The model has only the film's own surface and buries free carbon only where a quantity says so, so it can miss the decomposition that ends a real window. It assumes that by-products never return, so that an uphill cycle can run, that a dose of Si or B limits itself, and that just one layer of a compound film can react in a cycle, and mixes freely. It also assumes that H and a co-reactant's own species don't crowd the precursor's, though in DFT's layers they do. Many windows rest on that, so a note gives rev-vdW-DF2's value with shared crowding where it differs. Each cycle has its own list of steps, whose choice can change a carbon-bearing precursor's growth hundreds of times, and decide whether there is any. A full layer can jam, since a step's products need their whole size in it, which can give a false lack of growth. Growth can be very sensitive to those sizes: making one residue 7% smaller cut one cycle's a hundredfold, and giving fragments that differ only in H their own sizes, in place of one, moved some onsets by over 200 K, in several functionals alike. Growth counts as the film's where it's near its composition, the precursor doesn't go on depositing with its residues, and no one foreign solid stays favoured, with over one atom a nm² of its foreign elements on the face, through all the doses (in unlimited growth, the precursor's) of the last cycle, or of most of the last ones where they swing. One usually is after some dose, so a real film may be impure. Growth doesn't count as self-limited where a longer dose of the precursor, or of a co-reactant with Al or Zn, was found to raise the deposit steeply, to several layers. All four functionals put every checked deposition from a halide, a carbonyl or RuO4 too far uphill, by about half of its enthalpy's mean size, so a lack of growth, or etching, may be false even where they agree. This model missed our pass mark against published processes (70% of each outcome right, and temperatures within 50 K, better than guessing their median and 75% in order). So did an earlier version, whose cases guided its changes. It ran at its own doses, on flat faces, and is fitted to no case, but wasn't built blind to any. Growth counted, self-limited or not, at any temperature that the paper tried, unless one foreign solid stayed favoured. The figures are rev-vdW-DF2's. Its new cases are too few for a pass. Of 6 processes that grew the metal, it grew it in 3, but all of those are just old cases with one more dose. In 6 that grew an oxide or a nitride, it grew no metal, but nothing else either. For 7 precursors, its temperatures of decomposition were a mean 219 K from the published ones (42% of the absolute temperature; +162 K with its sign), or 120 K (23%; +40 K) if their carbon can become graphite, against 85 K for guessing their median. Many of the published ones are only upper bounds, and one is disputed. On the old cases, which are no test of the changes, it grew the metal in 19 of the 24 that did (RPBE in 4, and rev-vdW-DF2 in 2 if every adsorbate crowds every other), and wrongly in 3 of the 11 that didn't. It was off by 78 K (16%; +58 K) in 18 lowest reported temperatures of growth, against 47 K for guessing, and by 267 K (50%; +255 K) in 8 of decomposition, or 126 K (24%; +37 K) with graphite, against 86 K. Temperatures outside 50 to 650 °C count as those ends, and without graphite 9 of the 15 precursors didn't decompose below 650 °C. Most of the processes that grew the metal burn the ligands of Ru, Rh or Ir, and none confirms the model's growth from a chloride, or of a silicide or an aluminide. The model also missed our pass mark on published processes for Co, Cu, Ni, Pt, W and four nitrides, with no silicide or aluminide among them. They were listed beforehand, but the model was then changed after runs on closely related cycles, and a few weren't calculated. In rev-vdW-DF2 it grew the metal in 13 of 15 that did (7 if every adsorbate crowds every other, and 4 in RPBE), though two of those were only a Cu precursor's own decomposition. The count stayed at 13 until more of nitrogen's steps were added, which made it 14, but that came after these results had been seen, so the gain is no test. It grew the metal in just 2 of 12 more that had been set aside as poorer tests. It grew a conducting nitride in 2 of 10 that did, and only from 450 °C. Of 28 that gave an oxide, another nitride or nothing, it wrongly grew the conductor in 11 (4 with that crowding), and nothing in 14. With O₂ or O₃ as the only co-reactant, all 12 processes of Co, Cu, Ni and W really gave oxides, but it gave the metal in 7. It was off by a mean 122 K (23% of the absolute temperature; +89 K with its sign) in 11 lowest reported temperatures of growth, most of all on the nitrides, against 79 K for guessing their median. In 11 temperatures of decomposition, many only bounds and none on Cu or Ni, it was off by 264 K (51%; +264 K), or 135 K (26%; +84 K) with graphite, against 66 K. Those figures count as 650 °C the 2 that didn't grow below that, and the 7 that didn't decompose (1 with graphite)."], "members": [{"member": "Ru(0001)", "note": "With shared crowding, 623 K. The precursor's carbon has no sink in the model's main runs, so any that stays shuts the face, and limits the growth by assumption. A lack of deposition by the precursor alone, or a window's upper end, is therefore no sign that it's stable. In the other limit, if its carbon can also become graphite with no barrier, which may be too easy, the precursor alone first goes on depositing at 100 °C in rev-vdW-DF2. Only bare C atoms and chains become graphite, so any other fragments can jam the face, and delay that by over 100 K.", "rev-vdW-DF2": 598.0, "r²SCAN+rVV10": 623.0, "optB88-vdW": 573.0}, {"member": "Ru(10-11)", "note": "As the precursor lands, a ligand already lets go of much of its hold on the metal, so its binding includes that, and its first barriers aren't those of the whole molecule. Whether a search finds such a form is partly chance, and can make similar precursors' binding differ by over 2 eV. The precursor's carbon has no sink in the model's main runs, so any that stays shuts the face, and limits the growth by assumption. A lack of deposition by the precursor alone, or a window's upper end, is therefore no sign that it's stable. In the other limit, if its carbon can also become graphite with no barrier, which may be too easy, the precursor alone first goes on depositing at 75 °C in rev-vdW-DF2. Only bare C atoms and chains become graphite, so any other fragments can jam the face, and delay that by over 100 K.", "rev-vdW-DF2": 598.0, "r²SCAN+rVV10": 623.0, "optB88-vdW": 623.0, "RPBE": 548.0}, {"member": "Ru(10-15)", "note": "In the model all sites are alike, and each fragment and top has the best place that was found, so on this face every site can act as the step's edge, and the terraces have no paths of their own. As the precursor lands, a ligand already lets go of much of its hold on the metal, so its binding includes that, and its first barriers aren't those of the whole molecule. Whether a search finds such a form is partly chance, and can make similar precursors' binding differ by over 2 eV. The precursor's carbon has no sink in the model's main runs, so any that stays shuts the face, and limits the growth by assumption. A lack of deposition by the precursor alone, or a window's upper end, is therefore no sign that it's stable. In the other limit, if its carbon can also become graphite with no barrier, which may be too easy, the precursor alone first goes on depositing at 50 °C in rev-vdW-DF2. Only bare C atoms and chains become graphite, so any other fragments can jam the face, and delay that by over 100 K.", "rev-vdW-DF2": 348.0}]}, {"quantity": "the lowest temperature at which the precursor by itself goes on depositing if its carbon can also become graphite with no barrier, in K", "methods_and_checks": ["Our own mean-field simulations of thermal ALD on one face of the film, every 25 °C from 50 to 650 °C, with rate constants from plane-wave DFT: rev-vdW-DF2's structures and vibrations, and each functional's single points. Doses are 10 Pa of the precursor for 2 s and 100 Pa of each co-reactant for 10 s. optB88-vdW is close kin to rev-vdW-DF2, and RPBE has no dispersion, which can give a molecule a false barrier to landing. The model has only the film's own surface and buries free carbon only where a quantity says so, so it can miss the decomposition that ends a real window. It assumes that by-products never return, so that an uphill cycle can run, that a dose of Si or B limits itself, and that just one layer of a compound film can react in a cycle, and mixes freely. It also assumes that H and a co-reactant's own species don't crowd the precursor's, though in DFT's layers they do. Many windows rest on that, so a note gives rev-vdW-DF2's value with shared crowding where it differs. Each cycle has its own list of steps, whose choice can change a carbon-bearing precursor's growth hundreds of times, and decide whether there is any. A full layer can jam, since a step's products need their whole size in it, which can give a false lack of growth. Growth can be very sensitive to those sizes: making one residue 7% smaller cut one cycle's a hundredfold, and giving fragments that differ only in H their own sizes, in place of one, moved some onsets by over 200 K, in several functionals alike. Growth counts as the film's where it's near its composition, the precursor doesn't go on depositing with its residues, and no one foreign solid stays favoured, with over one atom a nm² of its foreign elements on the face, through all the doses (in unlimited growth, the precursor's) of the last cycle, or of most of the last ones where they swing. One usually is after some dose, so a real film may be impure. Growth doesn't count as self-limited where a longer dose of the precursor, or of a co-reactant with Al or Zn, was found to raise the deposit steeply, to several layers. All four functionals put every checked deposition from a halide, a carbonyl or RuO4 too far uphill, by about half of its enthalpy's mean size, so a lack of growth, or etching, may be false even where they agree. This model missed our pass mark against published processes (70% of each outcome right, and temperatures within 50 K, better than guessing their median and 75% in order). So did an earlier version, whose cases guided its changes. It ran at its own doses, on flat faces, and is fitted to no case, but wasn't built blind to any. Growth counted, self-limited or not, at any temperature that the paper tried, unless one foreign solid stayed favoured. The figures are rev-vdW-DF2's. Its new cases are too few for a pass. Of 6 processes that grew the metal, it grew it in 3, but all of those are just old cases with one more dose. In 6 that grew an oxide or a nitride, it grew no metal, but nothing else either. For 7 precursors, its temperatures of decomposition were a mean 219 K from the published ones (42% of the absolute temperature; +162 K with its sign), or 120 K (23%; +40 K) if their carbon can become graphite, against 85 K for guessing their median. Many of the published ones are only upper bounds, and one is disputed. On the old cases, which are no test of the changes, it grew the metal in 19 of the 24 that did (RPBE in 4, and rev-vdW-DF2 in 2 if every adsorbate crowds every other), and wrongly in 3 of the 11 that didn't. It was off by 78 K (16%; +58 K) in 18 lowest reported temperatures of growth, against 47 K for guessing, and by 267 K (50%; +255 K) in 8 of decomposition, or 126 K (24%; +37 K) with graphite, against 86 K. Temperatures outside 50 to 650 °C count as those ends, and without graphite 9 of the 15 precursors didn't decompose below 650 °C. Most of the processes that grew the metal burn the ligands of Ru, Rh or Ir, and none confirms the model's growth from a chloride, or of a silicide or an aluminide. The model also missed our pass mark on published processes for Co, Cu, Ni, Pt, W and four nitrides, with no silicide or aluminide among them. They were listed beforehand, but the model was then changed after runs on closely related cycles, and a few weren't calculated. In rev-vdW-DF2 it grew the metal in 13 of 15 that did (7 if every adsorbate crowds every other, and 4 in RPBE), though two of those were only a Cu precursor's own decomposition. The count stayed at 13 until more of nitrogen's steps were added, which made it 14, but that came after these results had been seen, so the gain is no test. It grew the metal in just 2 of 12 more that had been set aside as poorer tests. It grew a conducting nitride in 2 of 10 that did, and only from 450 °C. Of 28 that gave an oxide, another nitride or nothing, it wrongly grew the conductor in 11 (4 with that crowding), and nothing in 14. With O₂ or O₃ as the only co-reactant, all 12 processes of Co, Cu, Ni and W really gave oxides, but it gave the metal in 7. It was off by a mean 122 K (23% of the absolute temperature; +89 K with its sign) in 11 lowest reported temperatures of growth, most of all on the nitrides, against 79 K for guessing their median. In 11 temperatures of decomposition, many only bounds and none on Cu or Ni, it was off by 264 K (51%; +264 K), or 135 K (26%; +84 K) with graphite, against 66 K. Those figures count as 650 °C the 2 that didn't grow below that, and the 7 that didn't decompose (1 with graphite)."], "members": [{"member": "Ru(0001)", "note": "The precursor's carbon has no sink in the model's main runs, so any that stays shuts the face, and limits the growth by assumption. A lack of deposition by the precursor alone, or a window's upper end, is therefore no sign that it's stable. In the other limit, if its carbon can also become graphite with no barrier, which may be too easy, the precursor alone first goes on depositing at 100 °C in rev-vdW-DF2. Only bare C atoms and chains become graphite, so any other fragments can jam the face, and delay that by over 100 K.", "optB88-vdW": 348.0}, {"member": "Ru(10-11)", "note": "Perhaps lower in RPBE. As the precursor lands, a ligand already lets go of much of its hold on the metal, so its binding includes that, and its first barriers aren't those of the whole molecule. Whether a search finds such a form is partly chance, and can make similar precursors' binding differ by over 2 eV. The precursor's carbon has no sink in the model's main runs, so any that stays shuts the face, and limits the growth by assumption. A lack of deposition by the precursor alone, or a window's upper end, is therefore no sign that it's stable. In the other limit, if its carbon can also become graphite with no barrier, which may be too easy, the precursor alone first goes on depositing at 75 °C in rev-vdW-DF2. Only bare C atoms and chains become graphite, so any other fragments can jam the face, and delay that by over 100 K.", "rev-vdW-DF2": 348.0, "optB88-vdW": 348.0}, {"member": "Ru(10-15)", "note": "Perhaps lower in rev-vdW-DF2, optB88-vdW and RPBE. In the model all sites are alike, and each fragment and top has the best place that was found, so on this face every site can act as the step's edge, and the terraces have no paths of their own. As the precursor lands, a ligand already lets go of much of its hold on the metal, so its binding includes that, and its first barriers aren't those of the whole molecule. Whether a search finds such a form is partly chance, and can make similar precursors' binding differ by over 2 eV. The precursor's carbon has no sink in the model's main runs, so any that stays shuts the face, and limits the growth by assumption. A lack of deposition by the precursor alone, or a window's upper end, is therefore no sign that it's stable. In the other limit, if its carbon can also become graphite with no barrier, which may be too easy, the precursor alone first goes on depositing at 50 °C in rev-vdW-DF2. Only bare C atoms and chains become graphite, so any other fragments can jam the face, and delay that by over 100 K.", "r²SCAN+rVV10": 348.0}]}, {"quantity": "the width of the film's window of self-limited growth up to 400 °C, in K (25 for each temperature in it)", "methods_and_checks": ["Our own mean-field simulations of thermal ALD on one face of the film, every 25 °C from 50 to 650 °C, with rate constants from plane-wave DFT: rev-vdW-DF2's structures and vibrations, and each functional's single points. Doses are 10 Pa of the precursor for 2 s and 100 Pa of each co-reactant for 10 s. optB88-vdW is close kin to rev-vdW-DF2, and RPBE has no dispersion, which can give a molecule a false barrier to landing. The model has only the film's own surface and buries free carbon only where a quantity says so, so it can miss the decomposition that ends a real window. It assumes that by-products never return, so that an uphill cycle can run, that a dose of Si or B limits itself, and that just one layer of a compound film can react in a cycle, and mixes freely. It also assumes that H and a co-reactant's own species don't crowd the precursor's, though in DFT's layers they do. Many windows rest on that, so a note gives rev-vdW-DF2's value with shared crowding where it differs. Each cycle has its own list of steps, whose choice can change a carbon-bearing precursor's growth hundreds of times, and decide whether there is any. A full layer can jam, since a step's products need their whole size in it, which can give a false lack of growth. Growth can be very sensitive to those sizes: making one residue 7% smaller cut one cycle's a hundredfold, and giving fragments that differ only in H their own sizes, in place of one, moved some onsets by over 200 K, in several functionals alike. Growth counts as the film's where it's near its composition, the precursor doesn't go on depositing with its residues, and no one foreign solid stays favoured, with over one atom a nm² of its foreign elements on the face, through all the doses (in unlimited growth, the precursor's) of the last cycle, or of most of the last ones where they swing. One usually is after some dose, so a real film may be impure. Growth doesn't count as self-limited where a longer dose of the precursor, or of a co-reactant with Al or Zn, was found to raise the deposit steeply, to several layers. All four functionals put every checked deposition from a halide, a carbonyl or RuO4 too far uphill, by about half of its enthalpy's mean size, so a lack of growth, or etching, may be false even where they agree. This model missed our pass mark against published processes (70% of each outcome right, and temperatures within 50 K, better than guessing their median and 75% in order). So did an earlier version, whose cases guided its changes. It ran at its own doses, on flat faces, and is fitted to no case, but wasn't built blind to any. Growth counted, self-limited or not, at any temperature that the paper tried, unless one foreign solid stayed favoured. The figures are rev-vdW-DF2's. Its new cases are too few for a pass. Of 6 processes that grew the metal, it grew it in 3, but all of those are just old cases with one more dose. In 6 that grew an oxide or a nitride, it grew no metal, but nothing else either. For 7 precursors, its temperatures of decomposition were a mean 219 K from the published ones (42% of the absolute temperature; +162 K with its sign), or 120 K (23%; +40 K) if their carbon can become graphite, against 85 K for guessing their median. Many of the published ones are only upper bounds, and one is disputed. On the old cases, which are no test of the changes, it grew the metal in 19 of the 24 that did (RPBE in 4, and rev-vdW-DF2 in 2 if every adsorbate crowds every other), and wrongly in 3 of the 11 that didn't. It was off by 78 K (16%; +58 K) in 18 lowest reported temperatures of growth, against 47 K for guessing, and by 267 K (50%; +255 K) in 8 of decomposition, or 126 K (24%; +37 K) with graphite, against 86 K. Temperatures outside 50 to 650 °C count as those ends, and without graphite 9 of the 15 precursors didn't decompose below 650 °C. Most of the processes that grew the metal burn the ligands of Ru, Rh or Ir, and none confirms the model's growth from a chloride, or of a silicide or an aluminide. The model also missed our pass mark on published processes for Co, Cu, Ni, Pt, W and four nitrides, with no silicide or aluminide among them. They were listed beforehand, but the model was then changed after runs on closely related cycles, and a few weren't calculated. In rev-vdW-DF2 it grew the metal in 13 of 15 that did (7 if every adsorbate crowds every other, and 4 in RPBE), though two of those were only a Cu precursor's own decomposition. The count stayed at 13 until more of nitrogen's steps were added, which made it 14, but that came after these results had been seen, so the gain is no test. It grew the metal in just 2 of 12 more that had been set aside as poorer tests. It grew a conducting nitride in 2 of 10 that did, and only from 450 °C. Of 28 that gave an oxide, another nitride or nothing, it wrongly grew the conductor in 11 (4 with that crowding), and nothing in 14. With O₂ or O₃ as the only co-reactant, all 12 processes of Co, Cu, Ni and W really gave oxides, but it gave the metal in 7. It was off by a mean 122 K (23% of the absolute temperature; +89 K with its sign) in 11 lowest reported temperatures of growth, most of all on the nitrides, against 79 K for guessing their median. In 11 temperatures of decomposition, many only bounds and none on Cu or Ni, it was off by 264 K (51%; +264 K), or 135 K (26%; +84 K) with graphite, against 66 K. Those figures count as 650 °C the 2 that didn't grow below that, and the 7 that didn't decompose (1 with graphite)."], "members": [{"member": "Ru(0001)", "note": "The precursor's carbon has no sink in the model's main runs, so any that stays shuts the face, and limits the growth by assumption. A lack of deposition by the precursor alone, or a window's upper end, is therefore no sign that it's stable. In the other limit, if its carbon can also become graphite with no barrier, which may be too easy, the precursor alone first goes on depositing at 100 °C in rev-vdW-DF2. Only bare C atoms and chains become graphite, so any other fragments can jam the face, and delay that by over 100 K.", "rev-vdW-DF2": 0.0, "r²SCAN+rVV10": 0.0, "optB88-vdW": 0.0}, {"member": "Ru(10-11)", "note": "As the precursor lands, a ligand already lets go of much of its hold on the metal, so its binding includes that, and its first barriers aren't those of the whole molecule. Whether a search finds such a form is partly chance, and can make similar precursors' binding differ by over 2 eV. The precursor's carbon has no sink in the model's main runs, so any that stays shuts the face, and limits the growth by assumption. A lack of deposition by the precursor alone, or a window's upper end, is therefore no sign that it's stable. In the other limit, if its carbon can also become graphite with no barrier, which may be too easy, the precursor alone first goes on depositing at 75 °C in rev-vdW-DF2. Only bare C atoms and chains become graphite, so any other fragments can jam the face, and delay that by over 100 K. Growth counts as self-limited at 250 to 275 and 375 to 650 °C in RPBE, though it's unlimited at a lower temperature. Only thresholds tell the two apart, so it may still rise in step with the dose. ", "rev-vdW-DF2": 0.0, "r²SCAN+rVV10": 0.0, "optB88-vdW": 0.0}, {"member": "Ru(10-15)", "note": "In the model all sites are alike, and each fragment and top has the best place that was found, so on this face every site can act as the step's edge, and the terraces have no paths of their own. As the precursor lands, a ligand already lets go of much of its hold on the metal, so its binding includes that, and its first barriers aren't those of the whole molecule. Whether a search finds such a form is partly chance, and can make similar precursors' binding differ by over 2 eV. The precursor's carbon has no sink in the model's main runs, so any that stays shuts the face, and limits the growth by assumption. A lack of deposition by the precursor alone, or a window's upper end, is therefore no sign that it's stable. In the other limit, if its carbon can also become graphite with no barrier, which may be too easy, the precursor alone first goes on depositing at 50 °C in rev-vdW-DF2. Only bare C atoms and chains become graphite, so any other fragments can jam the face, and delay that by over 100 K. ", "rev-vdW-DF2": 0.0, "r²SCAN+rVV10": 0.0, "optB88-vdW": 0.0}]}]}